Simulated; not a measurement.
{"series": "Paramagnetic pairs with N on a site of O in bixbyite Y₂O₃, at the charge +2", "what_changes": "its partner (a small v is a vacancy)", "about": "These values are gathered from the members' own records, and the series may have further members that aren't given here. A pair of members is compared in the methods that have both. The methods disagree on it if two put it in opposite orders, each by more than any stated margin, and it's otherwise too close to tell if one is within that margin. Signs are counted likewise. A percentage is null where the mean size is within the margin. Agreement between methods doesn't show that they're right.", "quantities": [{"quantity": "the principal hyperfine coupling of ¹⁷O, for the shell and along the axis where it's largest in HSE06, in MHz", "methods_and_checks": ["These are calculated by DFT in VASP, in HSE06, a dielectric-dependent PBE0, r²SCAN and PBEsol, all at HSE06's static structure, with no spin–orbit coupling. Even in the hybrids, a small isotropic part can be off by tens of per cent or more for that reason, as each record's tests on radicals show. Each cell has one k-point. For the same spin density a coupling goes as 1/S. Against measured couplings, HSE06's median error in size was 7% for nuclei other than transition-metal guests' own, which passed our check, and 39% for those, which missed it: d³ and d⁵ ions were too small, and the d⁷ and d⁸ ions of Co, Ni and Cu too large."], "members": [{"member": "Al_Y, S = 1/2", "note": "on site 2 of Y's 2 kinds (6 O at a mean 2.28 Å in the crystal)", "HSE06": -82.9, "DD-PBE0": -83.2, "r²SCAN": -94.2, "PBEsol": -73.7}, {"member": "Ca_Y, S = 1", "note": "on site 2 of Y's 2 kinds (6 O at a mean 2.28 Å in the crystal)", "HSE06": -50.4, "DD-PBE0": -51.2, "PBEsol": -33.3}, {"member": "N_O, S = 1", "HSE06": -4.94, "DD-PBE0": -4.92, "r²SCAN": -5.79, "PBEsol": -5.13}, {"member": "v_O, S = 1/2", "HSE06": -17.2, "DD-PBE0": -16.9, "r²SCAN": -23.0, "PBEsol": -22.8}]}, {"quantity": "the principal hyperfine coupling of ⁸⁹Y, for the shell and along the axis where it's largest in HSE06, in MHz", "methods_and_checks": ["These are calculated by DFT in VASP, in HSE06, a dielectric-dependent PBE0, r²SCAN and PBEsol, all at HSE06's static structure, with no spin–orbit coupling. Even in the hybrids, a small isotropic part can be off by tens of per cent or more for that reason, as each record's tests on radicals show. Each cell has one k-point. For the same spin density a coupling goes as 1/S. Against measured couplings, HSE06's median error in size was 7% for nuclei other than transition-metal guests' own, which passed our check, and 39% for those, which missed it: d³ and d⁵ ions were too small, and the d⁷ and d⁸ ions of Co, Ni and Cu too large."], "members": [{"member": "Al_Y, S = 1/2", "note": "on site 2 of Y's 2 kinds (6 O at a mean 2.28 Å in the crystal)", "HSE06": -7.49, "DD-PBE0": -7.44, "r²SCAN": -8.86, "PBEsol": -9.35}, {"member": "Ca_Y, S = 1", "note": "on site 2 of Y's 2 kinds (6 O at a mean 2.28 Å in the crystal)", "HSE06": -5.32, "DD-PBE0": -5.35, "r²SCAN": -5.44, "PBEsol": -5.53}, {"member": "N_O, S = 1", "HSE06": -12.2, "DD-PBE0": -12.2, "r²SCAN": -13.0, "PBEsol": -13.0}, {"member": "v_O, S = 1/2", "HSE06": -42.7, "DD-PBE0": -42.8, "r²SCAN": -48.4, "PBEsol": -41.0}], "agreement": {"margin": 1.0, "all methods": {"on_each_member's_sign": {"agree": 4, "disagree": 0}, "on_each_pair's_order": {"agree": 6, "disagree": 0}}, "DD-PBE0 against HSE06": {"on_each_member's_sign": {"agree": 4, "disagree": 0}, "on_each_pair's_order": {"agree": 6, "disagree": 0}, "mean_difference": -0.02, "mean_absolute_difference_as_percent_of_the_mean_size": 0.3, "mean_absolute_difference_in_changes_between_members_as_percent_of_their_mean_size": 0.4}, "r²SCAN against HSE06": {"on_each_member's_sign": {"agree": 4, "disagree": 0}, "on_each_pair's_order": {"agree": 6, "disagree": 0}, "mean_difference": -2.0, "mean_absolute_difference_as_percent_of_the_mean_size": 11.8, "mean_absolute_difference_in_changes_between_members_as_percent_of_their_mean_size": 14.8}, "PBEsol against HSE06": {"on_each_member's_sign": {"agree": 4, "disagree": 0}, "on_each_pair's_order": {"agree": 6, "disagree": 0}, "mean_difference": -0.292, "mean_absolute_difference_as_percent_of_the_mean_size": 6.7, "mean_absolute_difference_in_changes_between_members_as_percent_of_their_mean_size": 9.6}}}]}